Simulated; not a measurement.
{"series": "Pairs of S on a site of O with a defect on a site of Ga in β-Ga2O3, at the charge +1", "what_changes": "the partner", "about": "These values are gathered from the members' own records, and the series may have further members that aren't given here. A pair of members is compared in the methods that have both. The methods disagree on it if two put it in opposite orders, each by more than any stated margin, and it's otherwise too close to tell if one is within that margin. Signs are counted likewise. A percentage is null where the mean size is within the margin. Agreement between methods doesn't show that they're right.", "quantities": [{"quantity": "the relaxation volume with the Fermi level tied to the conduction band's edge, in Å³", "methods_and_checks": ["Plane-wave PAW DFT, from supercells' stresses, with each method on its own lattice. Against measurements, and as a share of their mean size, HSE06 missed the volumes of 12 dopants in Si, Ge, GaAs and diamond by 20% on average, the pressure shifts of 16 levels in Si, Ge, GaAs and InP by 19%, and the traceless dipoles of 6 defects in Si and diamond by 26%, with every clear sign right. Most of those levels' shifts are largely the band's own. No other host was checked, and so no oxide or nitride."], "members": [{"member": "Be on a site of Ga", "HSE06": 8.9, "DD-r²SCAN": 8.8, "r²SCAN": 8.7}, {"member": "Mg on a site of Ga", "HSE06": 19.8, "DD-r²SCAN": 19.3, "r²SCAN": 19.4}, {"member": "Zn on a site of Ga", "HSE06": 20.0, "DD-r²SCAN": 19.5, "r²SCAN": 19.2}], "agreement": {"margin": 0.7, "all methods": {"on_each_member's_sign": {"agree": 3, "disagree": 0}, "on_each_pair's_order": {"agree": 2, "disagree": 0, "too_close_to_tell": 1}}, "DD-r²SCAN against HSE06": {"on_each_member's_sign": {"agree": 3, "disagree": 0}, "on_each_pair's_order": {"agree": 2, "disagree": 0, "too_close_to_tell": 1}, "mean_difference": -0.367, "mean_absolute_difference_as_percent_of_the_mean_size": 2.3, "mean_absolute_difference_in_changes_between_members_as_percent_of_their_mean_size": 3.6}, "r²SCAN against HSE06": {"on_each_member's_sign": {"agree": 3, "disagree": 0}, "on_each_pair's_order": {"agree": 2, "disagree": 0, "too_close_to_tell": 1}, "mean_difference": -0.467, "mean_absolute_difference_as_percent_of_the_mean_size": 2.9, "mean_absolute_difference_in_changes_between_members_as_percent_of_their_mean_size": 5.4}}}]}